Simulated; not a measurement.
{"property": "local vibrational modes of a defect", "host": "orthorhombic Si₂N₂O", "formula": "Si2N2O", "defect": "a vacancy of Si paired with an interstitial H", "symbol": "v_Si–H_i", "charge": "-3", "space_group_of_the_host": "Cmc2_1", "series": ["Local modes of an interstitial H paired with another defect, in orthorhombic Si₂N₂O", "Local modes of v_Si–H_i in orthorhombic Si₂N₂O, by charge", "Local modes of v_Si–H_i(-3) across hosts"], "method": "Every value is calculated by DFT, and not measured, in the plane-wave PAW program VASP 6.6.1, and is in the meta-GGA r²SCAN unless it's under another method's name. The cell has 80 sites, on the lattice of r²SCAN in our DFT code, with one mean-value k-point, a cutoff of 500 eV and the PAW files H_GW, N_GW_new, O_GW_new and Si. Its charge has a uniform background, and its forces no correction for that. Each run began with a rough one in PBEsol, from neutral atoms, whose mismatch in charge can set off a BRMIX warning there. The form and spin that it starts from were the lowest at this charge in HSE06, in a search of many sites, shapes and spins in our DFT code, on an earlier build, in which this charge is stable for some Fermi levels. That leaves out states whose carrier spreads into the host's bands. Such a search misses a lower form in about 4% of cases. r²SCAN relaxed that start, and moved the light atom (H#1) by ±0.02 Å along three axes. The other force constants began as the perfect supercell's in r²SCAN, with guessed springs for new bonds. Those that a local mode needs were then calculated, by further moves along it, until at least 95% of it lay along calculated moves. That analysis is by our own code. To compare methods, the screened hybrid HSE06 and the GGAs PBEsol and RPBE were each set to relax the defect in that cell, and to move it there along the highest of those modes, up to three (only the highest of a degenerate set), allowing for a small change in their shape. All keep that one lattice. Each method's own would change its values. A stretch's anharmonic levels solve Schrödinger's equation on r²SCAN's curve along that mode alone. That leaves out its coupling to bends, rotation and the neighbours' own motion, which matters most for H between two atoms or in a strong hydrogen bond. There is no dispersion term, spin–orbit coupling, temperature or zero-point expansion of the lattice.", "lab_check": "For modes of H, r²SCAN passed a check against 43 measured lines, mostly stretches, in Si, Ge, III–V and II–VI compounds and oxides. Taking the anharmonic fundamental where one is given, it was 3.3% off on average and 12% at worst, and its changes between defects in one host were 15% off, with the right sign in all 61 that were over 3%. Ten of those stretches have only a harmonic value, which was 5% too high on average. With the same anharmonic shifts, HSE06 was about 4% off (mostly too high), PBEsol 6% (mostly too low) and RPBE 3%. Over both H and heavier atoms, 45 isotope shifts were 4.6% off. Most of the measured lines were read in abstracts, reviews and tables, and no mode in a gap of the host's bands was among them.", "known_error": "In 95 defects in oxides, nitrides and other crystals with wide gaps, a cell of about twice this size changed local modes by 0.5% on average and 2.6% at most, but for one that relaxed otherwise. A 2×2×2 k-mesh changed those of about 120 defects by 0.2% on average and 3% at most. Harder PAW files at 950 eV changed 115 defects' modes by 0.5% on average and 7% at most. Moving every atom changed three defects' by at most 0.2%. A mode near a band's edge can count as local in one cell and not in another, and one can be missed if it's weakly localised, above all in a gap, or if it lies mostly on a displaced neighbour. Under 1,000 cm⁻¹ HSE06's values, which come from its forces, are now and then rough. ", "definitions": "A local mode here lies outside the perfect crystal's phonon bands (over 1% above their top, or in a gap and 2.5% clear of them), and has at least 30% of its kinetic energy on the light atoms and their neighbours. The defect's other atoms may have modes of their own, which are given apart, and only where they were calculated and lie over 2% above the bands. The point group is that of the atoms within about 3 Å of the defect, to 0.05 Å. Modes that it makes degenerate are given as one, at their mean, since the cell's shape and its k-points can split them, and can lower the point group too. Wavenumbers are harmonic unless they're called anharmonic, and are for each element's commonest isotope. Whether a mode shows in infrared absorption or Raman scattering isn't calculated. A light atom's force constants and own wavenumbers are with every other atom held, along its three principal axes, and aren't lines of a spectrum. Its quartiles are those of the wavenumbers among which its kinetic energy along that axis is shared once all atoms move. Inside the host's bands these are rough, since they rest mostly on the perfect crystal's force constants, and are no sharp lines. A small v is a vacancy.", "structure_in_r²SCAN": {"shape": "One H lies between the sites, with 1 O at 1.00 Å. A 4-fold site of Si is empty, 0.90 Å from the H.", "point_group": "C1", "atoms_Å": {"H#1": "0.000 0.000 0.000", "O#2": "0.795 0.319 0.508", "N#3": "-1.024 -0.308 -1.596"}, "largest_force_left_eV/Å": 0.005}, "electrons_in_r²SCAN": {"net_spin_μB": 0, "least_gap_within_one_spin_at_the_k_point_eV": 4.84, "energies_of_other_net_spins_above_it_unrelaxed_eV": {"2 μB": 5.19}}, "top_of_the_host's_phonon_bands_in_r²SCAN": "1209 cm⁻¹, from the force constants of a perfect cell of 160 sites. Those lack the long-range field of the longest longitudinal optical waves, which may lie higher, or in a gap. Without that field a gap among the optical bands can also close, and a mode in it then isn't listed.", "local_modes": [{"r²SCAN_wavenumber_cm⁻¹": 3142, "degeneracy": 1, "lies": "160% above the host's phonon bands", "motion": "It mainly stretches O#2–H#1.", "shares_of_its_kinetic_energy": {"H#1": 0.94, "O#2": 0.06}, "moves_for_a_longest_of_1": {"H#1": "-0.83 -0.32 -0.46", "O#2": "0.05 0.02 0.03"}, "changes_of_bonds_with_those_moves": {"H#1–O#2": 1.06}, "isotopes_in_r²SCAN": [{"change": "D in place of H at H#1", "wavenumber_cm⁻¹": 2296, "shift_cm⁻¹": -845.5, "ratio_of_H's_to_D's": 1.368}, {"change": "¹⁸O in place of ¹⁶O at O#2", "wavenumber_cm⁻¹": 3130, "shift_cm⁻¹": -11.2}], "anharmonic_in_r²SCAN": {"fundamental_cm⁻¹": "not given, as the stretch pulls on the neighbours too hard for one coordinate to describe it, which makes its harmonic value rough too", "change_in_O#2–H#1_in_Å_and_energy_in_eV": ["-0.270 2.874", "-0.135 0.466", "0.000 0.000", "0.135 0.216", "0.270 0.590", "0.405 0.896", "0.541 1.063", "0.676 1.089"], "notes": ["The curve turns down again within its points, towards a second well."]}, "by_method_cm⁻¹": {"r²SCAN": 3142, "HSE06": 3222, "PBEsol": 2465, "RPBE": 2889}, "methods'_range_as_%_of_their_mean": 25.8}], "light_atoms_in_r²SCAN": [{"atom": "H#1", "neighbours_Å": {"O#2": 0.996}, "nearest_N_O_or_F_that_it_faces": "N#3, at 1.92 Å from it and 2.85 Å from O#2, with an angle of 154° at the H", "principal_axes": [{"axis": "-0.83 -0.32 -0.46", "force_constant_eV/Å²": 34.3, "own_wavenumber_cm⁻¹": 3041, "quartiles_cm⁻¹": [3140, 3140, 3140]}, {"axis": "-0.51 0.77 0.39", "force_constant_eV/Å²": 3.59, "own_wavenumber_cm⁻¹": 985, "quartiles_cm⁻¹": [970, 1030, 1060]}, {"axis": "-0.23 -0.55 0.80", "force_constant_eV/Å²": 1.33, "own_wavenumber_cm⁻¹": 599, "quartiles_cm⁻¹": [530, 600, 680]}], "harmonic_zero_point_energy_saved_by_D_meV": 81}], "bonds_by_method_Å": {"H#1–O#2": {"r²SCAN": 0.996, "HSE06": 0.992, "PBEsol": 1.044, "RPBE": 1.013}, "H#1···N#3": {"r²SCAN": 1.921, "HSE06": 1.916, "PBEsol": 1.675, "RPBE": 1.81}}, "host_crystal": {"primitive_cell_Å": ["0.0000 0.0000 4.8559", "4.4423 2.7505 0.0000", "-4.4423 2.7505 0.0000"], "supercell_matrices": {"80 sites": [[0, 2, 0], [1, -1, -2], [-2, 1, 0]]}}, "run_times": ["r²SCAN relaxation, force constants and local modes, in VASP, in the small cell (80 atoms): 1,084 s on 16 vCPUs (Intel Xeon).", "HSE06 relaxation and displacements, in VASP, in the small cell (80 atoms): 1,402 s on 32 vCPUs (AMD EPYC).", "PBEsol relaxation and displacements, in VASP, in the small cell (80 atoms): 446 s on 16 vCPUs (AMD EPYC).", "RPBE relaxation and displacements, in VASP, in the small cell (80 atoms): 563 s on 16 vCPUs (AMD EPYC).", "r²SCAN single point at another spin, in VASP, in the small cell, begun again by direct minimisation as density mixing had failed (80 atoms): 1,270 s on 16 vCPUs (AMD EPYC)."]}